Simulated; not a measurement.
{"series": "Pairs of a vacancy of N with a defect on a site of N in wurtzite AlN, at the charge 0", "what_changes": "the partner", "about": "These values are gathered from the members' own records, and the series may have further members that aren't given here. A pair of members is compared in the methods that have both. The methods disagree on it if two put it in opposite orders, each by more than any stated margin, and it's otherwise too close to tell if one is within that margin. Signs are counted likewise. A percentage is null where the mean size is within the margin. Agreement between methods doesn't show that they're right.", "quantities": [{"quantity": "the relaxation volume, in Å³", "methods_and_checks": ["Plane-wave PAW DFT, from supercells' stresses, with each method on its own lattice. Against measurements, and as a share of their mean size, HSE06 missed the volumes of 12 dopants in Si, Ge, GaAs and diamond by 20% on average, the pressure shifts of 16 levels in Si, Ge, GaAs and InP by 19%, and the traceless dipoles of 6 defects in Si and diamond by 26%, with every clear sign right. Most of those levels' shifts are largely the band's own. No other host was checked, and so no oxide or nitride."], "members": [{"member": "C on a site of N", "HSE06": 2.7, "DD-r²SCAN": 2.8, "r²SCAN": 2.8}, {"member": "O on a site of N", "HSE06": -0.2, "DD-r²SCAN": -0.2, "r²SCAN": -0.2}, {"member": "S on a site of N", "HSE06": 13.2, "DD-r²SCAN": 13.2, "r²SCAN": 13.3}], "agreement": {"margin": 0.7, "all methods": {"on_each_member's_sign": {"agree": 2, "disagree": 0, "too_close_to_tell": 1}, "on_each_pair's_order": {"agree": 3, "disagree": 0}}, "DD-r²SCAN against HSE06": {"on_each_member's_sign": {"agree": 2, "disagree": 0, "too_close_to_tell": 1}, "on_each_pair's_order": {"agree": 3, "disagree": 0}, "mean_difference": 0.0333, "mean_absolute_difference_as_percent_of_the_mean_size": 0.6, "mean_absolute_difference_in_changes_between_members_as_percent_of_their_mean_size": 0.7}, "r²SCAN against HSE06": {"on_each_member's_sign": {"agree": 2, "disagree": 0, "too_close_to_tell": 1}, "on_each_pair's_order": {"agree": 3, "disagree": 0}, "mean_difference": 0.0667, "mean_absolute_difference_as_percent_of_the_mean_size": 1.2, "mean_absolute_difference_in_changes_between_members_as_percent_of_their_mean_size": 0.7}}}]}